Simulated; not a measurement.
{"formula": "K2RhH2F8", "space_group": "P2_1/c", "property": "orbital make-up of the electronic states", "method": {"name": "r²SCAN, with Löwdin's projections of the states", "program": "our DFT code", "known_error": "In our tests on 61 crystals, our DFT code and VASP agreed within 0.05 eV on a centre and 1 point on a share nine times in ten, but another choice of orbitals often changes a share by 10 to 60% of itself, and typically moves a centre by 0.1 eV, or by 0.3 for an early metal's d and 0.7 for a metal's p."}, "notes": ["Our DFT code projects the states on free atoms' orbitals, made orthogonal by Löwdin's method, and our own script averages over energy, so counts and shares are approximate.", "A shell's centre is the mean energy of the middle 80% of its filled states, over all its element's atoms, and its marks are the means around their 10% and 90% points. Its count includes its share of the bonds, so a formally empty shell has one too.", "What a shell has below the lowest energy that is counted, as in the 2s bands of N, O and F, is left out, so its count can be short.", "Energies are from the valence-band top, and states are counted down to −12 eV, or −17 for K 3p. A shell may have gaps between its marks, so its centre is a mean and needn't be a level. Weight in a distant band can pull a mark far out, and the centre too.", "The shares of the highest filled and the lowest empty state are means over any states that are degenerate with them. Those within 0.3 eV can differ, since a flatter band nearby can outweigh that state.", "The rest of the states lies in shells that aren't named, such as most elements' outer s, or in no orbital, as between the atoms. Most metals' empty p shells aren't projected on, so their neighbours' counts and shares take in part of that weight.", "The remaining notes are on the crystal's structure and ground state.", "r²SCAN can choose the wrong magnetic order, or give one to a crystal that really has none."], "caution": "The crystal's structure or ground state is in some doubt; see the notes after the results.", "structure": {"cell": {"a": 5.293, "b": 8.042, "c": 8.538, "beta": 92.15}, "sites": [["K", "4e", 0.4232, 0.1851, 0.709], ["Rh", "2a", 0, 0, 0], ["H", "4e", 0.1405, 0.6664, 0.0545], ["F", "4e", 0.0918, 0.2336, 0.9627], ["F", "4e", 0.1766, 0.0057, 0.1977], ["F", "4e", 0.2974, 0.5685, 0.4022], ["F", "4e", 0.303, 0.6108, 0.0631]], "relaxed_in": "r²SCAN", "starting_structure": "a guess, made by putting other elements into another crystal's structure, and relaxing or resizing it with learned potentials"}, "values": {"filled_shells": {"K 3p": {"electrons_per_atom": 6.0, "centre_eV": -10.87, "lower_mark_eV": -10.9, "upper_mark_eV": -10.8}, "Rh 4d": {"electrons_per_atom": 6.6, "centre_eV": -3.18, "lower_mark_eV": -6.1, "upper_mark_eV": -0.1}, "H 1s": {"electrons_per_atom": 0.3, "centre_eV": -7.19, "lower_mark_eV": -7.4, "upper_mark_eV": -6.6}, "F 2p": {"electrons_per_atom": 5.6, "centre_eV": -3.61, "lower_mark_eV": -6.2, "upper_mark_eV": -2.3}}, "shares_within_0.3_eV_of_the_valence_band_top_percent": {"Rh 4d": 62, "F 2p": 36, "the rest": 2}, "shares_within_0.3_eV_of_the_conduction_band_bottom_percent": {"Rh 4d": 66, "F 2p": 33, "the rest": 2}, "shares_of_the_highest_filled_state_percent": {"Rh 4d": 61, "F 2p": 37, "the rest": 1}, "shares_of_the_lowest_empty_state_percent": {"Rh 4d": 67, "F 2p": 32, "the rest": 2}, "other_spins_edge_below_the_valence_band_top_eV": 0.29, "other_spins_edge_above_the_conduction_band_bottom_eV": 1.9, "top_and_bottom_have_opposite_spins": false}, "ground_state": {"method": "r²SCAN", "program": "our DFT code", "energy_above_hull_meV_per_atom": 0, "magnetic_order": "ferromagnetic", "kind_of_order_is_decided_in_this_method": false}, "notes_on_the_results": {"notes": ["The highest energy at which K 3p holds most of the states is −10.80 eV, and the next band begins 3.35 eV above that.", "The remaining notes are on the crystal's structure and ground state.", "The magnetic order is undecided, since the lowest states are too close to rank with confidence.", "The gap depends on the order: in r²SCAN and on the same k-points, another state, with opposed spins and no net moment, has a gap that is 0.07 eV wider.", "Without a U, the gap in r²SCAN of a compound with moments on an open d shell can be several times too narrow.", "The ground state leaves out spin–orbit coupling, which is strong on Rh, and can change or remove the moments, and with them the order and any gap."]}, "run_times": {"this_property": ["Our DFT code, r²SCAN single point with density of states (26 atoms, 96 k-points, 539-point k-mesh for the density of states, spin-polarised): 70 s on 16 vCPUs (AMD EPYC)."]}}